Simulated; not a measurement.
{"series": "Diffusion of Cl in place of Si, with one Si vacancy, along interfaces of CoSi (B20)", "what_changes": "the liner or cap", "about": "These values are gathered from the members' own records, and the series may have further members that aren't given here. A pair of members is compared in the methods that have both. The methods disagree on it if two put it in opposite orders, each by more than any stated margin, and it's otherwise too close to tell if one is within that margin. Signs are counted likewise. A percentage is null where the mean size is within the margin. Agreement between methods doesn't show that they're right.", "quantities": [{"quantity": "migration barrier in the easiest direction, in eV", "methods_and_checks": ["r²SCAN forms and saddles in the DFT code, from a learned potential's search, with the other methods as single points on those structures, scaled to their own lattices. They're at 0 K, with one defect in a small periodic cell. Each migration barrier counts from the lowest state in its own cell, so an interface that binds the mover can have a higher one than the crystal and still carry more. A migration barrier leaves out the cost of forming the defect. Antisites weren't sought beside a guest, while one of the host's own defects stands for any small group that was found with that atom less or more. Guests weren't tried inside the liner or cap. This sort missed its lab check, of activation energies along wires' interfaces. Differences between liners or caps were off by 0.39 eV, or 128% of their measured size. Real liners and caps are often amorphous, and ours are crystals."], "members": [{"member": "coincidence interface of B20 CoSi(001) with O-terminated α-quartz SiO2(0001)", "note": "At the interface its lowest form is Co on Si and an empty site of Si, which in r²SCAN is 3.89 eV under the lowest listed one with no antisite. For Cl in place of Si, with one Si vacancy, at the interface: the host can rebuild around it into a structure that is 0.37 eV lower in r²SCAN, at the relaxations' settings. That was set aside, so its forms here are only metastable, and a route through rebuilt ones might have a lower top. For Cl in place of Si, with one Si vacancy, at the interface: its lowest form has an atom on another element's site, and might come apart. Such forms weren't sought systematically, so other cells may have one that was missed. In r²SCAN, at the relaxations' settings, it lies 0.10 eV under the lowest relaxed form with none, from which its barriers would be that much lower. The relaxed hops of its routes don't pass that form, so its barriers assume equilibrium between the forms, and leaving it may take more. For Cl in place of Si, with one Si vacancy, at the interface: in r²SCAN, PBEsol and RPBE, the cell without the defect is magnetic, which may be an artefact. For Cl in place of Si, with one Si vacancy, at the interface: the final single point at its lowest form is magnetic, which lowers it by 3.15 eV in r²SCAN, 0.15 eV in PBEsol and 0.42 eV in RPBE, and it wasn't relaxed in that state. For Cl in place of Si, with one Si vacancy, at the interface: the final single point at its highest point along [100] is magnetic, which lowers it by 2.63 eV in r²SCAN and 0.23 eV in RPBE, and it wasn't relaxed in that state. r²SCAN gives CoSi moments here that are probably that functional's error, and which have moved its values at such interfaces by up to about 30%. So the other methods are the better guide. At the interface a lone Si vacancy's lowest form has antisites in r²SCAN. Those weren't sought systematically beside the guest, so the pair may be only metastable, and its values don't compare with that vacancy's. The clean interface already has Si on a site of the crystal's Co (0.2 Å from the plane) and Co on a site of the crystal's Si (1.7 Å from the plane). Sites here are named by their atoms in the clean cell. So a guest or vacancy in such an atom's place is really on the other sublattice, and its binding includes that antisite's removal, while the other element in its place restores the crystal's order.", "r²SCAN": 6.08, "PBEsol": 5.57, "RPBE": 5.66}, {"member": "coincidence interface of B20 CoSi(001) with Ti-terminated TiN(111)", "note": "For Cl in place of Si, with one Si vacancy, at the interface: in r²SCAN, the cell without the defect is magnetic, which may be an artefact. For Cl in place of Si, with one Si vacancy, at the interface: the final single point at its lowest form is magnetic, which lowers it by 0.41 eV in r²SCAN, and it wasn't relaxed in that state. For Cl in place of Si, with one Si vacancy, at the interface: the final single point at its highest point along [100] is magnetic, which lowers it by 0.46 eV in r²SCAN, and it wasn't relaxed in that state. r²SCAN gives CoSi moments here that are probably that functional's error, and which have moved its values at such interfaces by up to about 30%. So the other methods are the better guide.", "r²SCAN": 3.65, "PBEsol": 3.57, "RPBE": 3.15}], "agreement": {"margin": 0.05, "all methods": {"on_each_member's_sign": {"agree": 2, "disagree": 0}, "on_each_pair's_order": {"agree": 1, "disagree": 0}}, "PBEsol against r²SCAN": {"on_each_member's_sign": {"agree": 2, "disagree": 0}, "on_each_pair's_order": {"agree": 1, "disagree": 0}, "mean_difference": -0.295, "mean_absolute_difference_as_percent_of_the_mean_size": 6.1, "mean_absolute_difference_in_changes_between_members_as_percent_of_their_mean_size": 17.7}, "RPBE against r²SCAN": {"on_each_member's_sign": {"agree": 2, "disagree": 0}, "on_each_pair's_order": {"agree": 1, "disagree": 0}, "mean_difference": -0.46, "mean_absolute_difference_as_percent_of_the_mean_size": 9.5, "mean_absolute_difference_in_changes_between_members_as_percent_of_their_mean_size": 3.3}}}, {"quantity": "segregation energy of the lowest state, in eV (negative where it's bound)", "methods_and_checks": ["r²SCAN forms and saddles in the DFT code, from a learned potential's search, with the other methods as single points on those structures, scaled to their own lattices. They're at 0 K, with one defect in a small periodic cell. Each migration barrier counts from the lowest state in its own cell, so an interface that binds the mover can have a higher one than the crystal and still carry more. A migration barrier leaves out the cost of forming the defect. Antisites weren't sought beside a guest, while one of the host's own defects stands for any small group that was found with that atom less or more. Guests weren't tried inside the liner or cap. This sort missed its lab check, of activation energies along wires' interfaces. Differences between liners or caps were off by 0.39 eV, or 128% of their measured size. Real liners and caps are often amorphous, and ours are crystals. "], "members": [{"member": "coincidence interface of B20 CoSi(001) with O-terminated α-quartz SiO2(0001)", "note": "At the interface its lowest form is Co on Si and an empty site of Si, which in r²SCAN is 3.89 eV under the lowest listed one with no antisite. For Cl in place of Si, with one Si vacancy, at the interface: the host can rebuild around it into a structure that is 0.37 eV lower in r²SCAN, at the relaxations' settings. That was set aside, so its forms here are only metastable, and a route through rebuilt ones might have a lower top. For Cl in place of Si, with one Si vacancy, at the interface: its lowest form has an atom on another element's site, and might come apart. Such forms weren't sought systematically, so other cells may have one that was missed. In r²SCAN, at the relaxations' settings, it lies 0.10 eV under the lowest relaxed form with none, from which its barriers would be that much lower. The relaxed hops of its routes don't pass that form, so its barriers assume equilibrium between the forms, and leaving it may take more. For Cl in place of Si, with one Si vacancy, at the interface: in r²SCAN, PBEsol and RPBE, the cell without the defect is magnetic, which may be an artefact. For Cl in place of Si, with one Si vacancy, at the interface: the final single point at its lowest form is magnetic, which lowers it by 3.15 eV in r²SCAN, 0.15 eV in PBEsol and 0.42 eV in RPBE, and it wasn't relaxed in that state. For Cl in place of Si, with one Si vacancy, at the interface: the final single point at its highest point along [100] is magnetic, which lowers it by 2.63 eV in r²SCAN and 0.23 eV in RPBE, and it wasn't relaxed in that state. For Cl in place of Si, with one Si vacancy, in the perfect crystal: the final single point at its lowest form is magnetic, which lowers it by 0.20 eV in r²SCAN, and it wasn't relaxed in that state. For Cl in place of Si, with one Si vacancy, in the perfect crystal: the final single point at its highest point in any direction is magnetic, which lowers it by 0.10 eV in r²SCAN, and it wasn't relaxed in that state. r²SCAN gives CoSi moments here that are probably that functional's error, and which have moved its values at such interfaces by up to about 30%. So the other methods are the better guide. At the interface a lone Si vacancy's lowest form has antisites in r²SCAN. Those weren't sought systematically beside the guest, so the pair may be only metastable, and its values don't compare with that vacancy's. The clean interface already has Si on a site of the crystal's Co (0.2 Å from the plane) and Co on a site of the crystal's Si (1.7 Å from the plane). Sites here are named by their atoms in the clean cell. So a guest or vacancy in such an atom's place is really on the other sublattice, and its binding includes that antisite's removal, while the other element in its place restores the crystal's order.", "r²SCAN": -5.26, "PBEsol": -4.32, "RPBE": -4.57}, {"member": "coincidence interface of B20 CoSi(001) with Ti-terminated TiN(111)", "note": "For Cl in place of Si, with one Si vacancy, at the interface: in r²SCAN, the cell without the defect is magnetic, which may be an artefact. For Cl in place of Si, with one Si vacancy, at the interface: the final single point at its lowest form is magnetic, which lowers it by 0.41 eV in r²SCAN, and it wasn't relaxed in that state. For Cl in place of Si, with one Si vacancy, at the interface: the final single point at its highest point along [100] is magnetic, which lowers it by 0.46 eV in r²SCAN, and it wasn't relaxed in that state. For Cl in place of Si, with one Si vacancy, in the perfect crystal: the final single point at its lowest form is magnetic, which lowers it by 0.20 eV in r²SCAN, and it wasn't relaxed in that state. For Cl in place of Si, with one Si vacancy, in the perfect crystal: the final single point at its highest point in any direction is magnetic, which lowers it by 0.10 eV in r²SCAN, and it wasn't relaxed in that state. r²SCAN gives CoSi moments here that are probably that functional's error, and which have moved its values at such interfaces by up to about 30%. So the other methods are the better guide.", "r²SCAN": -3.67, "PBEsol": -3.42, "RPBE": -3.06}], "agreement": {"margin": 0.05, "all methods": {"on_each_member's_sign": {"agree": 2, "disagree": 0}, "on_each_pair's_order": {"agree": 1, "disagree": 0}}, "PBEsol against r²SCAN": {"on_each_member's_sign": {"agree": 2, "disagree": 0}, "on_each_pair's_order": {"agree": 1, "disagree": 0}, "mean_difference": 0.595, "mean_absolute_difference_as_percent_of_the_mean_size": 13.3, "mean_absolute_difference_in_changes_between_members_as_percent_of_their_mean_size": 43.4}, "RPBE against r²SCAN": {"on_each_member's_sign": {"agree": 2, "disagree": 0}, "on_each_pair's_order": {"agree": 1, "disagree": 0}, "mean_difference": 0.65, "mean_absolute_difference_as_percent_of_the_mean_size": 14.6, "mean_absolute_difference_in_changes_between_members_as_percent_of_their_mean_size": 5.0}}}, {"quantity": "migration barrier in the easiest direction less the perfect crystal's, in eV", "methods_and_checks": ["r²SCAN forms and saddles in the DFT code, from a learned potential's search, with the other methods as single points on those structures, scaled to their own lattices. They're at 0 K, with one defect in a small periodic cell. Each migration barrier counts from the lowest state in its own cell, so an interface that binds the mover can have a higher one than the crystal and still carry more. A migration barrier leaves out the cost of forming the defect. Antisites weren't sought beside a guest, while one of the host's own defects stands for any small group that was found with that atom less or more. Guests weren't tried inside the liner or cap. This sort missed its lab check, of activation energies along wires' interfaces. Differences between liners or caps were off by 0.39 eV, or 128% of their measured size. Real liners and caps are often amorphous, and ours are crystals."], "members": [{"member": "coincidence interface of B20 CoSi(001) with O-terminated α-quartz SiO2(0001)", "note": "At the interface its lowest form is Co on Si and an empty site of Si, which in r²SCAN is 3.89 eV under the lowest listed one with no antisite. For Cl in place of Si, with one Si vacancy, at the interface: the host can rebuild around it into a structure that is 0.37 eV lower in r²SCAN, at the relaxations' settings. That was set aside, so its forms here are only metastable, and a route through rebuilt ones might have a lower top. For Cl in place of Si, with one Si vacancy, at the interface: its lowest form has an atom on another element's site, and might come apart. Such forms weren't sought systematically, so other cells may have one that was missed. In r²SCAN, at the relaxations' settings, it lies 0.10 eV under the lowest relaxed form with none, from which its barriers would be that much lower. The relaxed hops of its routes don't pass that form, so its barriers assume equilibrium between the forms, and leaving it may take more. For Cl in place of Si, with one Si vacancy, at the interface: in r²SCAN, PBEsol and RPBE, the cell without the defect is magnetic, which may be an artefact. For Cl in place of Si, with one Si vacancy, at the interface: the final single point at its lowest form is magnetic, which lowers it by 3.15 eV in r²SCAN, 0.15 eV in PBEsol and 0.42 eV in RPBE, and it wasn't relaxed in that state. For Cl in place of Si, with one Si vacancy, at the interface: the final single point at its highest point along [100] is magnetic, which lowers it by 2.63 eV in r²SCAN and 0.23 eV in RPBE, and it wasn't relaxed in that state. For Cl in place of Si, with one Si vacancy, in the perfect crystal: the final single point at its lowest form is magnetic, which lowers it by 0.20 eV in r²SCAN, and it wasn't relaxed in that state. For Cl in place of Si, with one Si vacancy, in the perfect crystal: the final single point at its highest point in any direction is magnetic, which lowers it by 0.10 eV in r²SCAN, and it wasn't relaxed in that state. r²SCAN gives CoSi moments here that are probably that functional's error, and which have moved its values at such interfaces by up to about 30%. So the other methods are the better guide. At the interface a lone Si vacancy's lowest form has antisites in r²SCAN. Those weren't sought systematically beside the guest, so the pair may be only metastable, and its values don't compare with that vacancy's. The clean interface already has Si on a site of the crystal's Co (0.2 Å from the plane) and Co on a site of the crystal's Si (1.7 Å from the plane). Sites here are named by their atoms in the clean cell. So a guest or vacancy in such an atom's place is really on the other sublattice, and its binding includes that antisite's removal, while the other element in its place restores the crystal's order.", "r²SCAN": 4.08, "PBEsol": 3.79, "RPBE": 3.94}, {"member": "coincidence interface of B20 CoSi(001) with Ti-terminated TiN(111)", "note": "For Cl in place of Si, with one Si vacancy, at the interface: in r²SCAN, the cell without the defect is magnetic, which may be an artefact. For Cl in place of Si, with one Si vacancy, at the interface: the final single point at its lowest form is magnetic, which lowers it by 0.41 eV in r²SCAN, and it wasn't relaxed in that state. For Cl in place of Si, with one Si vacancy, at the interface: the final single point at its highest point along [100] is magnetic, which lowers it by 0.46 eV in r²SCAN, and it wasn't relaxed in that state. For Cl in place of Si, with one Si vacancy, in the perfect crystal: the final single point at its lowest form is magnetic, which lowers it by 0.20 eV in r²SCAN, and it wasn't relaxed in that state. For Cl in place of Si, with one Si vacancy, in the perfect crystal: the final single point at its highest point in any direction is magnetic, which lowers it by 0.10 eV in r²SCAN, and it wasn't relaxed in that state. r²SCAN gives CoSi moments here that are probably that functional's error, and which have moved its values at such interfaces by up to about 30%. So the other methods are the better guide.", "r²SCAN": 1.65, "PBEsol": 1.79, "RPBE": 1.43}], "agreement": {"margin": 0.05, "all methods": {"on_each_member's_sign": {"agree": 2, "disagree": 0}, "on_each_pair's_order": {"agree": 1, "disagree": 0}}, "PBEsol against r²SCAN": {"on_each_member's_sign": {"agree": 2, "disagree": 0}, "on_each_pair's_order": {"agree": 1, "disagree": 0}, "mean_difference": -0.075, "mean_absolute_difference_as_percent_of_the_mean_size": 7.5, "mean_absolute_difference_in_changes_between_members_as_percent_of_their_mean_size": 17.7}, "RPBE against r²SCAN": {"on_each_member's_sign": {"agree": 2, "disagree": 0}, "on_each_pair's_order": {"agree": 1, "disagree": 0}, "mean_difference": -0.18, "mean_absolute_difference_as_percent_of_the_mean_size": 6.3, "mean_absolute_difference_in_changes_between_members_as_percent_of_their_mean_size": 3.3}}}, {"quantity": "activation energy of that mover's dilute flux in the easiest direction less the perfect crystal's, in eV (with the segregation energy counted)", "methods_and_checks": ["r²SCAN forms and saddles in the DFT code, from a learned potential's search, with the other methods as single points on those structures, scaled to their own lattices. They're at 0 K, with one defect in a small periodic cell. Each migration barrier counts from the lowest state in its own cell, so an interface that binds the mover can have a higher one than the crystal and still carry more. A migration barrier leaves out the cost of forming the defect. Antisites weren't sought beside a guest, while one of the host's own defects stands for any small group that was found with that atom less or more. Guests weren't tried inside the liner or cap. This sort missed its lab check, of activation energies along wires' interfaces. Differences between liners or caps were off by 0.39 eV, or 128% of their measured size. Real liners and caps are often amorphous, and ours are crystals. "], "members": [{"member": "coincidence interface of B20 CoSi(001) with O-terminated α-quartz SiO2(0001)", "note": "At the interface its lowest form is Co on Si and an empty site of Si, which in r²SCAN is 3.89 eV under the lowest listed one with no antisite. For Cl in place of Si, with one Si vacancy, at the interface: the host can rebuild around it into a structure that is 0.37 eV lower in r²SCAN, at the relaxations' settings. That was set aside, so its forms here are only metastable, and a route through rebuilt ones might have a lower top. For Cl in place of Si, with one Si vacancy, at the interface: its lowest form has an atom on another element's site, and might come apart. Such forms weren't sought systematically, so other cells may have one that was missed. In r²SCAN, at the relaxations' settings, it lies 0.10 eV under the lowest relaxed form with none, from which its barriers would be that much lower. The relaxed hops of its routes don't pass that form, so its barriers assume equilibrium between the forms, and leaving it may take more. For Cl in place of Si, with one Si vacancy, at the interface: in r²SCAN, PBEsol and RPBE, the cell without the defect is magnetic, which may be an artefact. For Cl in place of Si, with one Si vacancy, at the interface: the final single point at its lowest form is magnetic, which lowers it by 3.15 eV in r²SCAN, 0.15 eV in PBEsol and 0.42 eV in RPBE, and it wasn't relaxed in that state. For Cl in place of Si, with one Si vacancy, at the interface: the final single point at its highest point along [100] is magnetic, which lowers it by 2.63 eV in r²SCAN and 0.23 eV in RPBE, and it wasn't relaxed in that state. For Cl in place of Si, with one Si vacancy, in the perfect crystal: the final single point at its lowest form is magnetic, which lowers it by 0.20 eV in r²SCAN, and it wasn't relaxed in that state. For Cl in place of Si, with one Si vacancy, in the perfect crystal: the final single point at its highest point in any direction is magnetic, which lowers it by 0.10 eV in r²SCAN, and it wasn't relaxed in that state. r²SCAN gives CoSi moments here that are probably that functional's error, and which have moved its values at such interfaces by up to about 30%. So the other methods are the better guide. At the interface a lone Si vacancy's lowest form has antisites in r²SCAN. Those weren't sought systematically beside the guest, so the pair may be only metastable, and its values don't compare with that vacancy's. The clean interface already has Si on a site of the crystal's Co (0.2 Å from the plane) and Co on a site of the crystal's Si (1.7 Å from the plane). Sites here are named by their atoms in the clean cell. So a guest or vacancy in such an atom's place is really on the other sublattice, and its binding includes that antisite's removal, while the other element in its place restores the crystal's order.", "r²SCAN": -1.19, "PBEsol": -0.53, "RPBE": -0.63}, {"member": "coincidence interface of B20 CoSi(001) with Ti-terminated TiN(111)", "note": "For Cl in place of Si, with one Si vacancy, at the interface: in r²SCAN, the cell without the defect is magnetic, which may be an artefact. For Cl in place of Si, with one Si vacancy, at the interface: the final single point at its lowest form is magnetic, which lowers it by 0.41 eV in r²SCAN, and it wasn't relaxed in that state. For Cl in place of Si, with one Si vacancy, at the interface: the final single point at its highest point along [100] is magnetic, which lowers it by 0.46 eV in r²SCAN, and it wasn't relaxed in that state. For Cl in place of Si, with one Si vacancy, in the perfect crystal: the final single point at its lowest form is magnetic, which lowers it by 0.20 eV in r²SCAN, and it wasn't relaxed in that state. For Cl in place of Si, with one Si vacancy, in the perfect crystal: the final single point at its highest point in any direction is magnetic, which lowers it by 0.10 eV in r²SCAN, and it wasn't relaxed in that state. r²SCAN gives CoSi moments here that are probably that functional's error, and which have moved its values at such interfaces by up to about 30%. So the other methods are the better guide.", "r²SCAN": -2.02, "PBEsol": -1.63, "RPBE": -1.62}], "agreement": {"margin": 0.05, "all methods": {"on_each_member's_sign": {"agree": 2, "disagree": 0}, "on_each_pair's_order": {"agree": 1, "disagree": 0}}, "PBEsol against r²SCAN": {"on_each_member's_sign": {"agree": 2, "disagree": 0}, "on_each_pair's_order": {"agree": 1, "disagree": 0}, "mean_difference": 0.525, "mean_absolute_difference_as_percent_of_the_mean_size": 32.7, "mean_absolute_difference_in_changes_between_members_as_percent_of_their_mean_size": 32.5}, "RPBE against r²SCAN": {"on_each_member's_sign": {"agree": 2, "disagree": 0}, "on_each_pair's_order": {"agree": 1, "disagree": 0}, "mean_difference": 0.48, "mean_absolute_difference_as_percent_of_the_mean_size": 29.9, "mean_absolute_difference_in_changes_between_members_as_percent_of_their_mean_size": 19.3}}}]}